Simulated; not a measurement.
{"formula": "NaLuPo2", "space_group": "R-3m", "property": "band gap", "method": {"name": "HSE06, without phonons or spin–orbit coupling, but for the values that name the coupling", "program": "dft", "known_error": "We have no test against measurement on compounds of Po or At, and in our tests on 56 of Tl, Pb or Bi, HSE06 without spin–orbit coupling missed the measured gap by 0.5 eV on average, and was usually too wide."}, "notes": ["The change that spin–orbit coupling makes to the gap is from HSE06 made self-consistent with it.", "The gap with the coupling is the one to compare with measurement.", "In our tests on 16 gaps under 4 eV, HSE06 with the coupling was 0.2 eV narrower than measured on average, and it can be 1 eV narrower in an ionic crystal.", "Coordinates of k are in the reciprocal axes of the conventional cell.", "The remaining notes are on the crystal's structure and ground state.", "Nearly all the compounds of Po from which the hull is built are copies of like elements' compounds, so a missing competing phase is likelier than usual."], "structure": {"cell": {"a": 4.433, "c": 22.802}, "sites": [["Na", "3a", 0, 0, 0], ["Lu", "3b", 0, 0, 0.5], ["Po", "6c", 0, 0, 0.2444]], "relaxed_in": "r²SCAN+rVV10", "starting_structure": "a guess, made by putting other elements into another crystal's structure, with its cell estimated from like compounds, by learned potentials and a fit to DFT's volumes"}, "values": {"band_gap_eV": 1.64, "gap_type": "indirect", "valence_top_at": "Γ", "conduction_bottom_at": "zone-boundary point k = (0, 0.5, 1)", "least_direct_gap_eV": 2.14, "least_direct_gap_at": "Γ", "band_gap_with_spin_orbit_eV": 0.72, "least_direct_gap_with_spin_orbit_eV": 1.23}, "ground_state": {"method": "r²SCAN+rVV10", "program": "dft", "energy_above_hull_meV_per_atom": 0, "band_gap_eV": 1.32, "band_gap_with_spin_orbit_eV": 0.5, "magnetic_order": "none"}, "run_times": {"this_property": ["HSE06 single point with band energies (4 atoms, 108 k-points, bands at 2 k-points): 31 s on 16 vCPUs (Intel Xeon).", "HSE06 single point (4 atoms, 32 k-points): 7 s on 16 vCPUs (AMD EPYC).", "HSE06+SOC single point (4 atoms, 32 k-points): 49 s on 16 vCPUs (Intel Xeon).", "Together these used 23 vCPU-minutes."]}}